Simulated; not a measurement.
{"series": "Adsorption of oxidants on 4H-SiC(0001), with one H on each top Si atom", "what_changes": "the oxidant", "about": "These values are gathered from the members' own records, and the series may have further members that aren't given here. A pair of members is compared in the methods that have both. The methods disagree on it if two put it in opposite orders, each by more than any stated margin, and it's otherwise too close to tell if one is within that margin. Signs are counted likewise. A percentage is null where the mean size is within the margin. Agreement between methods doesn't show that they're right.", "quantities": [{"quantity": "adsorption energy, in eV", "methods_and_checks": ["Plane-wave PAW DFT, with one adsorbate in a periodic slab's cell. A learned potential proposed the poses, r²SCAN+rVV10 relaxed the best, and the other functionals took its lowest structure, which they relaxed again on metals and left as it was elsewhere, so another form may be lower in them. Each value is for the lowest structure found in which the adsorbate stays whole, counted from the clean slab and the free adsorbate, and is negative for binding. A member that reacted in every start, or in effect in its lowest structure, is missing. Reactions weren't searched for and no barrier was calculated, so a member with no remark on a lower product may be only metastable too. Members can also differ in their cell, as each one's coverage shows, and unlike surfaces in their slab's thickness and in how fully they're ended."], "members": [{"member": "H2O", "note": "1.0 per nm²; no bond to the surface; its class is unchecked against measurements", "r²SCAN+rVV10": -0.1, "rev-vdW-DF2": -0.09, "RPBE-D3": -0.11, "HSE06-D3": -0.12, "ωB97M-V": -0.1}, {"member": "H2O2", "note": "1.0 per nm²; no bond to the surface; the search also met a lower product of a reaction, at -4.99 eV in r²SCAN+rVV10; its class is unchecked against measurements", "r²SCAN+rVV10": -0.17, "rev-vdW-DF2": -0.15, "RPBE-D3": -0.15, "HSE06-D3": -0.17, "ωB97M-V": -0.17}, {"member": "O2", "note": "1.0 per nm²; no bond to the surface; the search also met a lower product of a reaction, at -7.04 eV in r²SCAN+rVV10; its class is unchecked against measurements", "r²SCAN+rVV10": -0.08, "rev-vdW-DF2": -0.07, "RPBE-D3": -0.07, "HSE06-D3": -0.08, "ωB97M-V": -0.09}, {"member": "O3", "note": "1.0 per nm²; no bond to the surface; the search also met a lower product of a reaction, at -7.63 eV in r²SCAN+rVV10; its class is unchecked against measurements", "r²SCAN+rVV10": -0.18, "rev-vdW-DF2": -0.16, "RPBE-D3": -0.15, "HSE06-D3": -0.14, "ωB97M-V": -0.15}, {"member": "N2O", "note": "1.0 per nm²; no bond to the surface; the search also met a lower product of a reaction, at -4.00 eV in r²SCAN+rVV10; its class is unchecked against measurements", "r²SCAN+rVV10": -0.13, "rev-vdW-DF2": -0.12, "RPBE-D3": -0.14, "HSE06-D3": -0.16, "ωB97M-V": -0.15}, {"member": "CO2", "note": "1.0 per nm²; no bond to the surface; its class is unchecked against measurements", "r²SCAN+rVV10": -0.13, "rev-vdW-DF2": -0.12, "RPBE-D3": -0.14, "HSE06-D3": -0.16, "ωB97M-V": -0.15}], "agreement": {"margin": 0.05, "all methods": {"on_each_member's_sign": {"agree": 6, "disagree": 0}, "on_each_pair's_order": {"agree": 2, "disagree": 0, "too_close_to_tell": 13}}, "rev-vdW-DF2 against r²SCAN+rVV10": {"on_each_member's_sign": {"agree": 6, "disagree": 0}, "on_each_pair's_order": {"agree": 4, "disagree": 0, "too_close_to_tell": 11}, "mean_difference": 0.0133, "mean_absolute_difference_as_percent_of_the_mean_size": 10.1, "mean_absolute_difference_in_changes_between_members_as_percent_of_their_mean_size": null}, "RPBE-D3 against r²SCAN+rVV10": {"on_each_member's_sign": {"agree": 6, "disagree": 0}, "on_each_pair's_order": {"agree": 2, "disagree": 0, "too_close_to_tell": 13}, "mean_difference": 0.005, "mean_absolute_difference_as_percent_of_the_mean_size": 11.4, "mean_absolute_difference_in_changes_between_members_as_percent_of_their_mean_size": null}, "HSE06-D3 against r²SCAN+rVV10": {"on_each_member's_sign": {"agree": 6, "disagree": 0}, "on_each_pair's_order": {"agree": 2, "disagree": 0, "too_close_to_tell": 13}, "mean_difference": -0.00667, "mean_absolute_difference_as_percent_of_the_mean_size": 15.2, "mean_absolute_difference_in_changes_between_members_as_percent_of_their_mean_size": null}, "ωB97M-V against r²SCAN+rVV10": {"on_each_member's_sign": {"agree": 6, "disagree": 0}, "on_each_pair's_order": {"agree": 3, "disagree": 0, "too_close_to_tell": 12}, "mean_difference": -0.00333, "mean_absolute_difference_as_percent_of_the_mean_size": 10.1, "mean_absolute_difference_in_changes_between_members_as_percent_of_their_mean_size": null}}}]}